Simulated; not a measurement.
{"material": "amorphous Si₇₈Al₁₁Ta₁₁ oxide", "family": "silicate, aluminate and oxynitride glasses", "design": {"Al": 11, "Mg": 0, "Sr": 0, "La": 0, "Y": 0, "Sc": 0, "Ta": 11, "Ti": 0, "nitrogen": 0}, "nominal_atomic_percent": {"Si": 26.0, "Al": 3.67, "Ta": 3.67, "O": 66.67}, "method": "One small cell of this glass, which a learned potential quenched from the melt. r²SCAN in the DFT code relaxed the atoms without spin, in a cell whose volume the potential had set, and HSE06 was run on the result. A gap lies between a cell's highest filled and lowest empty levels at Γ, so tail and defect states count. The formation energy is from the elements' crystals and O₂ and N₂ molecules, with no correction. The quench is many orders of magnitude faster than any real melt's, and the glass has no hydrogen or pores, so a deposited film may be denser or lighter. This composition may crystallise or unmix when it is really melted.", "check_against_measurements": "None of these values has been checked against measurements.", "atoms_in_the_cell": {"Al": 3, "O": 54, "Si": 21, "Ta": 3}, "shows_crystalline_order": false, "formation_energy_ev_per_atom": -2.926, "r2scan_gap_ev": 3.796, "hse06_gap_ev": 4.974, "relaxation": {"converged": true, "steps": 7, "energy_change_ev": -0.146, "largest_force_left_ev_per_angstrom": 0.054}, "structure_from_the_learned_potential": {"cubic_cell_side_angstrom": 10.772, "positions_angstrom": {"Al": [[2.829, 3.164, 3.389], [2.863, 8.938, 2.246], [5.768, 0.533, 6.459]], "O": [[10.572, 2.994, 3.854], [9.905, 6.085, 5.132], [3.257, 8.913, 6.524], [2.552, 5.417, 10.141], [5.198, 5.856, 3.408], [8.397, 1.68, 8.704], [5.128, 10.26, 5.285], [1.217, 9.041, 8.119], [2.244, 1.83, 2.461], [0.992, 7.165, 3.656], [8.375, 3.938, 5.622], [3.944, 7.582, 10.065], [10.102, 5.576, 10.2], [9.384, 1.18, 5.346], [9.951, 7.556, 8.273], [8.267, 2.035, 3.091], [8.195, 4.374, 9.142], [1.472, 9.952, 2.239], [0.941, 3.521, 10.566], [7.355, 6.185, 4.761], [3.609, 3.089, 10.764], [6.64, 4.037, 2.069], [6.925, 1.574, 5.353], [2.347, 4.825, 3.261], [9.595, 10.159, 7.595], [2.553, 3.376, 8.357], [0.508, 5.57, 1.609], [6.647, 8.075, 3.201], [3.504, 8.749, 3.814], [3.653, 9.892, 9.007], [2.187, 0.471, 7.288], [7.853, 10.31, 3.805], [6.633, 3.181, 7.417], [8.312, 10.048, 9.771], [5.208, 7.618, 5.393], [4.447, 3.37, 2.604], [3.076, 2.847, 5.079], [6.953, 10.651, 7.52], [4.535, 1.626, 7.012], [5.945, 9.284, 10.337], [0.898, 0.651, 4.342], [7.763, 7.416, 10.076], [6.362, 2.887, 10.098], [4.841, 5.474, 0.518], [8.169, 6.054, 7.194], [9.611, 3.606, 1.35], [2.718, 6.982, 1.623], [10.506, 1.155, 2.007], [8.031, 9.113, 1.364], [10.677, 8.467, 5.84], [0.771, 2.468, 6.336], [9.326, 8.17, 3.536], [3.805, 9.544, 0.953], [5.891, 3.798, 4.828]], "Si": [[8.004, 8.919, 2.967], [10.67, 4.542, 0.531], [5.62, 4.303, 3.33], [6.073, 6.969, 4.217], [2.617, 9.76, 7.744], [7.494, 8.963, 10.611], [2.401, 3.797, 9.911], [10.532, 8.833, 7.439], [1.623, 6.072, 2.629], [3.506, 6.378, 0.22], [4.237, 8.941, 5.217], [4.339, 9.147, 10.286], [8.148, 1.005, 4.343], [8.491, 5.578, 5.702], [10.431, 7.517, 4.542], [0.067, 1.862, 5.046], [8.304, 0.061, 8.353], [6.959, 3.188, 5.851], [7.443, 2.994, 8.839], [9.736, 2.493, 2.518], [1.157, 0.667, 2.709]], "Ta": [[8.788, 6.243, 9.021], [5.3, 3.668, 0.683], [2.74, 2.222, 6.812]]}}, "structure_relaxed_by_dft": {"cubic_cell_side_angstrom": 10.772, "positions_angstrom": {"Al": [[2.8, 3.163, 3.389], [2.898, 8.98, 2.251], [5.767, 0.544, 6.471]], "O": [[10.596, 2.971, 3.854], [9.936, 6.066, 5.07], [3.24, 8.849, 6.505], [2.512, 5.409, 10.162], [5.197, 5.855, 3.44], [8.399, 1.712, 8.794], [5.136, 10.234, 5.326], [1.201, 9.062, 8.096], [2.237, 1.842, 2.434], [1.003, 7.204, 3.649], [8.397, 3.916, 5.583], [3.949, 7.564, 10.058], [10.125, 5.565, 10.178], [9.406, 1.119, 5.288], [9.881, 7.661, 8.309], [8.274, 2.039, 3.067], [8.095, 4.432, 9.216], [1.484, 9.946, 2.24], [0.931, 3.497, 10.605], [7.367, 6.159, 4.775], [3.585, 3.121, 0.053], [6.619, 4.075, 2.081], [6.941, 1.568, 5.328], [2.343, 4.842, 3.238], [9.606, 10.232, 7.587], [2.545, 3.352, 8.399], [0.491, 5.591, 1.61], [6.631, 8.068, 3.228], [3.567, 8.739, 3.799], [3.643, 9.856, 8.968], [2.242, 0.44, 7.188], [7.837, 10.306, 3.753], [6.68, 3.154, 7.418], [8.328, 10.033, 9.766], [5.235, 7.6, 5.443], [4.449, 3.375, 2.636], [3.033, 2.872, 5.092], [6.964, 10.704, 7.547], [4.535, 1.659, 6.988], [5.933, 9.283, 10.284], [0.97, 0.663, 4.343], [7.727, 7.402, 10.049], [6.303, 2.897, 10.096], [4.821, 5.471, 0.526], [8.285, 6.001, 7.188], [9.62, 3.613, 1.367], [2.716, 7.002, 1.62], [10.508, 1.135, 2.021], [7.992, 9.073, 1.344], [10.632, 8.469, 5.839], [0.762, 2.422, 6.36], [9.313, 8.167, 3.524], [3.812, 9.566, 0.924], [5.889, 3.809, 4.863]], "Si": [[7.983, 8.9, 2.95], [10.672, 4.544, 0.54], [5.619, 4.303, 3.358], [6.078, 6.956, 4.251], [2.617, 9.732, 7.7], [7.476, 8.955, 10.583], [2.378, 3.788, 9.94], [10.511, 8.883, 7.43], [1.617, 6.093, 2.63], [3.474, 6.384, 0.22], [4.255, 8.907, 5.235], [4.325, 9.141, 10.26], [8.152, 0.992, 4.3], [8.538, 5.548, 5.674], [10.426, 7.527, 4.528], [0.088, 1.831, 5.052], [8.319, 0.103, 8.378], [6.988, 3.169, 5.845], [7.429, 3.018, 8.877], [9.761, 2.484, 2.519], [1.172, 0.662, 2.706]], "Ta": [[8.811, 6.261, 9.021], [5.28, 3.677, 0.707], [2.733, 2.227, 6.818]]}}, "run_times": ["a learned potential's quench at 7 K/ps in LAMMPS, 4 melts to a run, 4 runs (399 to 402 atoms): 3,677 to 4,582 s each on 4 vCPUs (AMD EPYC).", "a learned potential's quench of 6 small cells in LAMMPS (81 atoms): 271 s on 4 vCPUs (AMD EPYC).", "r²SCAN relaxation, 6 runs (81 atoms): 36 to 46 s each on 16 vCPUs (AMD EPYC).", "r²SCAN single point, 6 runs (81 atoms): 7 to 12 s each on 16 vCPUs (AMD EPYC).", "HSE06 single point, 6 runs (81 atoms): 13 to 24 s each on 16 vCPUs (AMD EPYC, Intel Xeon)."]}